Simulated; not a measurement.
{"material": "LiPt", "structure_type": "space group P-6m2", "space_group": "P-6m2 (187)", "method": "Plane-wave PAW DFT, on a perfect, fully ordered crystal. r²SCAN, PBEsol and RPBE each relaxed it at 0 K within its space group, and searched its primitive cell for a lower electronic or magnetic state. Each keeps its own lattice. The main method is r²SCAN, whose lattice and moments any further method takes, with no such search. Spin–orbit coupling is left out unless it's named. The values are thermal means at 295 K over the interpolated bands' Fermi surface, of both spins. ρλ is the resistivity times the mean free path if every state has the same path, and at equal specularity and reflection a lower one usually means that walls and grain boundaries cost less. Its mean is that of the mean conductivity. The ballistic conductance is per area of the named plane. Sheets are counted in the double-zone scheme where the space group sticks bands together. These values have no lab check of their own.", "conventional_cell_by_method": {"r²SCAN": {"a_A": 2.7393, "c_A": 4.1864}, "PBEsol": {"a_A": 2.7194, "c_A": 4.2039}, "RPBE": {"a_A": 2.7797, "c_A": 4.2749}}, "primitive_cell_in_r²SCAN": {"vectors_A": [[2.7393, 0.0, 0.0], [-1.3697, 2.3723, 0.0], [0.0, 0.0, 4.1864]], "fractional_sites": [["Li", 0.0, 0.0, 0.0], ["Pt", 0.3333, 0.6667, 0.5]]}, "by_method": {"r²SCAN": {"rho_lambda_1e-16_ohm_m2": {"along a": 7.18, "along c": 33.4, "mean": 9.72}, "ballistic_conductance_1e15_S_m2": {"(0001)": 0.248, "(10-10)": 0.9, "(11-20)": 0.949, "(10-11)": 0.805, "mean over all planes": 0.772}, "area_of_both_spins_per_A2": 31.4, "mean_speed_1e5_m_s": 9.83, "states_per_eV_and_atom": 0.284}, "PBEsol": {"rho_lambda_1e-16_ohm_m2": {"along a": 7.27, "along c": 29.3, "mean": 9.7}, "ballistic_conductance_1e15_S_m2": {"(0001)": 0.274, "(10-10)": 0.89, "(11-20)": 0.944, "(10-11)": 0.803, "mean over all planes": 0.773}, "area_of_both_spins_per_A2": 31.5, "mean_speed_1e5_m_s": 9.3, "states_per_eV_and_atom": 0.302}, "RPBE": {"rho_lambda_1e-16_ohm_m2": {"along a": 7.33, "along c": 32.5, "mean": 9.88}, "ballistic_conductance_1e15_S_m2": {"(0001)": 0.249, "(10-10)": 0.882, "(11-20)": 0.93, "(10-11)": 0.792, "mean over all planes": 0.759}, "area_of_both_spins_per_A2": 30.9, "mean_speed_1e5_m_s": 9.03, "states_per_eV_and_atom": 0.32}, "r²SCAN with spin–orbit coupling": {"rho_lambda_1e-16_ohm_m2": {"along a": 7.82, "along c": 37.2, "mean": 10.6}, "ballistic_conductance_1e15_S_m2": {"(0001)": 0.218, "(10-10)": 0.817, "(11-20)": 0.874, "(10-11)": 0.73, "mean over all planes": 0.707}, "area_of_both_spins_per_A2": 28.8, "mean_speed_1e5_m_s": 9.04, "states_per_eV_and_atom": 0.285}, "LAK": {"rho_lambda_1e-16_ohm_m2": {"along a": 7.17, "along c": 34.8, "mean": 9.75}, "ballistic_conductance_1e15_S_m2": {"(0001)": 0.242, "(10-10)": 0.899, "(11-20)": 0.949, "(10-11)": 0.803, "mean over all planes": 0.769}, "area_of_both_spins_per_A2": 31.3, "mean_speed_1e5_m_s": 9.91, "states_per_eV_and_atom": 0.281}, "TASK": {"rho_lambda_1e-16_ohm_m2": {"along a": 7.03, "along c": 40.0, "mean": 9.69}, "ballistic_conductance_1e15_S_m2": {"(0001)": 0.219, "(10-10)": 0.915, "(11-20)": 0.961, "(10-11)": 0.813, "mean over all planes": 0.774}, "area_of_both_spins_per_A2": 31.5, "mean_speed_1e5_m_s": 10.7, "states_per_eV_and_atom": 0.261}, "HSE06": {"rho_lambda_1e-16_ohm_m2": {"along a": 7.13, "along c": 32.1, "mean": 9.62}, "ballistic_conductance_1e15_S_m2": {"(0001)": 0.256, "(10-10)": 0.908, "(11-20)": 0.956, "(10-11)": 0.813, "mean over all planes": 0.78}, "area_of_both_spins_per_A2": 31.8, "mean_speed_1e5_m_s": 11.4, "states_per_eV_and_atom": 0.246}}, "mean_rho_lambda": {"range_across_methods_as_percent_of_their_mean": 10.0, "over_copper's_in_the_same_functional": {"r²SCAN": 1.48, "PBEsol": 1.49, "RPBE": 1.43, "r²SCAN with spin–orbit coupling": 1.61, "LAK": 1.48, "TASK": 1.48, "HSE06": 1.46}}, "sheets_in_r²SCAN_at_0_K_with_at_least_1_percent_of_the_area": [{"copies": 1, "form": "open", "percent_of_the_area": 62.0, "mean_speed_1e5_m_s": 10.3}, {"copies": 1, "form": "closed, around electrons", "percent_of_the_area": 21.0, "mean_speed_1e5_m_s": 7.48}, {"copies": 3, "form": "open", "percent_of_the_area": 18.0, "mean_speed_1e5_m_s": 10.8}], "percent_of_the_projected_states_within_0.1_eV_of_the_Fermi_level_in_r²SCAN": {"Li s": 20, "Li p": 2, "Pt s": 7, "Pt p": 5, "Pt d": 66}, "run_times": ["r²SCAN relaxation of the crystal, with a search for lower electronic states, in the DFT code (2 atoms): 40 s on 32 vCPUs (Intel Xeon).", "PBEsol relaxation of the crystal, with a search for lower electronic states, in the DFT code (2 atoms): 15 s on 32 vCPUs (AMD EPYC).", "RPBE relaxation of the crystal, with a search for lower electronic states, in the DFT code (2 atoms): 20 s on 32 vCPUs (AMD EPYC).", "r²SCAN Fermi surface, in the DFT code (2 atoms): 11 s on 16 vCPUs (AMD EPYC).", "PBEsol Fermi surface, in the DFT code (2 atoms): 7 s on 16 vCPUs (Intel Xeon 6975P-C).", "RPBE Fermi surface, in the DFT code (2 atoms): 5 s on 16 vCPUs (AMD EPYC).", "r²SCAN with spin–orbit coupling Fermi surface, in the DFT code (2 atoms): 15 s on 16 vCPUs (AMD EPYC).", "LAK Fermi surface, in the DFT code (2 atoms): 10 s on 16 vCPUs (Intel Xeon 6975P-C).", "TASK Fermi surface, in the DFT code (2 atoms): 8 s on 16 vCPUs (Intel Xeon 6975P-C).", "HSE06 Fermi surface, in the DFT code (2 atoms): 26 s on 16 vCPUs (Intel Xeon)."]}